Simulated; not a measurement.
{"material": "R32 Ni₃S₂(01-12) on R3m RbIO₃(11-20)", "family": "metals on semiconductors and insulators", "design": {"substrate": "RbIO3", "film": "Ni3S2", "fit": 1}, "method": "One abrupt interface between two stoichiometric slabs in vacuum, at 0 K, with the film strained to the substrate. Indices are on the axes of each space group's standard setting. Each crystal was relaxed beforehand in r²SCAN+rVV10 in VASP. The learned potential PET-MAD ranked its faces and endings, and with D3 chose the arrangement, and but for magnetic metals and some other magnets set the film's thinning and inner displacements and each slab's far face, which DFT holds as they are. r²SCAN+rVV10 in our DFT code (PAW, 480 eV, dipole correction) relaxed up to 6 Å on each side of the interface, and the same atoms of each slab alone, for up to three pairs of endings. The values are those of the pair with the highest work of separation less the cost of its two cuts, which is the potential's less what the bare slabs gain in DFT. Band edges are those of the unstrained bulk crystals in HSE06, plus any spin–orbit shift from r²SCAN in VASP, lined up by the atoms' potentials in each slab's middle, and followed to the interface along any field there.", "check_against_measurements": {"summary": "The barriers were compared with published measurements on 249 pairs, whatever face was measured and with a pair's two barriers related by its measured gap, and were 0.45 eV off for electrons and 0.53 for holes (root mean square), with the largest misses on wide gaps. Their differences between two substrates under one metal beat predicting none, though for electrons only narrowly without the gaps of over 5 eV, but those between two metals on one substrate didn't: they were 0.44 eV off against 0.38, though 70% of those measured at 0.2 eV or more had the right sign. The works were compared with those of 62 pairs, mostly from liquid drops on ceramics or glass and then raised by 28% (the median by which the solid metals' calculated surface energies exceed their liquids' measured surface tensions), and were 0.76 J/m² too high on average, most of all on nitrides, SiC and diamond, and their differences were worse than predicting none (1.04 against 0.54 J/m²). The dipole is unchecked. Where two metals' barriers were calculated to differ by 0.65 eV or more, the measured difference was typically a third of that, so a ranking of metals is the calculation's, and may not hold in real contacts. The 25 electron barriers that were calculated at 0.6 eV or less, with 1.5 eV or more for holes, were 0.5 eV too low on average. About a fifth of the library was added after this comparison: most of its magnets, ordered alloys and semimetals, every crystal of over 24 atoms, and those with Pr, Nd or a noble gas. Eleven electron barriers with those metals, seven of them Cr's, were then 0.77 eV off, or 0.43 without Cr on BN, which was 2.2 eV too low. Three more were stopped unfinished.", "properties": {"electron barrier": {"bar": "missed, with an error in a change of substrate of 0.63 eV, against a bar of 0.40 and 1.31 for predicting no change", "least_change_taken_as_resolved": "0.65 eV"}, "hole barrier": {"bar": "missed, with an error in a change of substrate of 0.80 eV, against a bar of 0.40 and 1.71 for predicting no change", "least_change_taken_as_resolved": "0.8 eV"}}, "failed": {"a barrier's change between two metals on one substrate": "an error of 0.44 eV, against a bar of 0.40 and 0.38 for predicting no change", "work of separation": "an error in a change of 1.04 J/m², against a bar of 0.45 and 0.54 for predicting no change"}}, "known_limit": "Against measurements of liquid metals on crystals with a gap, this method's works of separation did worse than predicting no change. They are those of ideal, clean faces, and can be many times the measured ones, above all on diamond, SiC and nitrides.", "warnings": ["Nothing tests how far the two crystals would react in time, or whether this interface could be grown. Other faces, endings or oxygen contents can give very different values."], "caution": "Some of these results are doubtful; see the notes after them.", "substrate": {"formula": "RbIO3", "space_group": "R3m", "lattice_lengths_A": [6.315, 6.315, 7.751], "face": "(11-20)", "cells_in_the_ending": 1, "outer_planes_before_relaxing": "O, RbIO at 1.4 Å, O at 2.8 Å", "on_the_relaxed_bare_face": "each element's outermost atom lies at a depth of 0.0 Å for O, 1.1 Å for I and 1.2 Å for Rb", "hse06_gap_eV": 3.59, "r2scan_rvv10_gap_without_spin_orbit_coupling_eV": 3.05, "spin_orbit_coupling_included": true, "bare_ionisation_energy_eV": 6.67, "bare_electron_affinity_eV": 3.09}, "film": {"formula": "Ni3S2", "space_group": "R32", "lattice_lengths_A": [5.659, 5.659, 7.032], "face": "(01-12)", "cells_in_the_ending": 1, "outer_planes_before_relaxing": "Ni, Ni at 0.7 Å, S₂ at 1.4 Å, Ni at 2.1 Å", "on_the_relaxed_bare_face": "each element's outermost atom lies at a depth of 0.0 Å for S and 0.8 Å for Ni", "note": "The lattice lengths are the unstrained crystal's, and the bare levels the strained film's.", "bare_work_function_eV": 4.98}, "fit": "4 cells of Ni₃S₂(01-12) on 3 of RbIO₃(11-20), with [01-1-1] along [0001], in 84.8 Å² and 190 atoms; the film is strained by −3.4% and −3.6% in the plane and +3.9% along its normal", "values": {"electron_barrier_eV": 1.08, "hole_barrier_eV": 2.51, "work_of_separation_J_per_m2": 0.49, "shortest_distance_across_A": 1.75, "interface_dipole_eV": 0.81}, "standard_errors": {}, "definitions": {"electron_barrier_eV": "The substrate's conduction edge less the Fermi level.", "hole_barrier_eV": "The Fermi level less the substrate's valence edge.", "work_of_separation_J_per_m2": "The energy to part the interface into two relaxed slabs, with the film still strained.", "shortest_distance_across_A": "The shortest distance between an atom of the substrate and one of the film.", "interface_dipole_eV": "How far joining raises the film's levels against the substrate's, from where a common vacuum level puts them."}, "search": ["the learned potential PET-MAD, with D3's dispersion, relaxed 96 placings of 3 pairs of endings, and has a work of separation of 0.76 J/m² for this one", "RbIO₃ ends, before relaxing and in one cell of its face, in O, RbIO at 1.4 Å, O at 2.8 Å", "Ni₃S₂ ends, before relaxing and in one cell of its face, in Ni, Ni at 0.7 Å, S₂ at 1.4 Å, Ni at 2.1 Å", "Ni₃S₂ is chiral, and the search may have laid it in either hand"], "other_endings": ["in the same DFT with Ni₃S₂ ending in Ni, S₂ at 0.7 Å, Ni at 1.4 Å, Ni at 2.1 Å, which ranks 0.04 J/m² behind: electron barrier 1.03 eV, hole barrier 2.56 eV, dipole +1.23 eV and work of separation 0.40 J/m², with a bare work function of 5.34 eV for Ni₃S₂ and Ni–O nearest across (its joined cell's furthest atom, of O, moved 0.73 Å)", "in the same DFT with Ni₃S₂ ending in S, Ni at 0.7 Å, Ni at 1.4 Å, Ni at 2.1 Å (the cut goes through a plane of S₂, and leaves it partly filled, with S), which ranks 0.26 J/m² behind: electron barrier 1.35 eV, hole barrier 2.23 eV, dipole +0.62 eV and work of separation 0.27 J/m², with a bare work function of 5.06 eV for Ni₃S₂ and Ni–O nearest across (its joined cell's furthest atom, of O, moved 0.96 Å)"], "bonding": "shortest distance across 1.75 Å (Ni–O, the film's atom first); contacts within 1.17 times their covalent radii and 0.7 Å of both atoms' shortest: Ni–O 5.9 per nm² at 1.75–2.01 Å, Ni–I 1.2 per nm² at 2.47 Å, Ni–Rb 1.2 per nm² at 3.75 Å", "structure": {"cell_A": [[4.482, 6.324, 0.0], [-8.924, 6.324, 0.0], [0.0, 0.0, 48.0]], "symbols": "O Rb I O O O Rb I O O O Rb I O O O Rb I O O O Rb I O O O Rb I O O O Rb I O O O Rb I O O O Rb I O O O Rb I O O O Rb I O O O Rb I O O O Rb I O O O Rb I O O O Rb I O O O Rb I O O O Rb I O O O Rb I O O Ni S S Ni Ni Ni S S Ni Ni Ni S S Ni Ni Ni S S Ni Ni Ni S S Ni Ni Ni S S Ni Ni Ni S S Ni Ni Ni S S Ni Ni Ni S S Ni Ni Ni S S Ni Ni Ni S S Ni Ni Ni S S Ni Ni Ni S S Ni Ni Ni S S Ni Ni Ni S S Ni Ni Ni S S Ni Ni Ni S S Ni Ni Ni S S Ni Ni Ni S S Ni Ni Ni S S Ni Ni", "substrate_atoms": 90, "positions_from_the_learned_potential_A": [[-2.18, 8.06, 7.33], [-4.42, 9.55, 8.54], [-2.13, 6.6, 8.39], [-4.8, 6.24, 8.46], [-2.36, 7.41, 10.01], [-2.29, 10.67, 10.18], [-4.49, 6.26, 11.63], [-2.16, 9.54, 11.62], [-0.34, 9.31, 11.62], [-2.31, 10.73, 13.0], [-2.31, 7.57, 13.4], [-4.45, 9.49, 14.78], [-2.17, 6.4, 14.78], [-4.83, 6.19, 14.78], [-2.31, 7.57, 16.16], [-2.31, 10.73, 16.56], [-4.45, 6.32, 17.94], [-2.16, 9.56, 17.94], [-0.36, 9.35, 17.94], [-2.31, 10.73, 19.32], [-2.31, 7.57, 19.71], [-4.44, 9.43, 21.02], [-2.14, 6.42, 21.12], [-4.82, 6.18, 21.12], [-2.28, 7.61, 22.51], [-2.34, 10.6, 22.89], [-4.54, 6.32, 24.01], [-2.05, 9.57, 24.37], [-0.25, 9.35, 24.24], [-6.61, 4.71, 25.54], [-6.65, 8.06, 7.33], [0.04, 3.22, 8.54], [-6.6, 6.6, 8.39], [4.14, 6.24, 8.46], [-6.83, 7.41, 10.01], [2.16, 4.35, 10.18], [-4.47, 12.59, 11.63], [-6.63, 9.54, 11.62], [-4.8, 9.31, 11.62], [2.15, 4.41, 13.0], [-6.78, 7.57, 13.4], [0.01, 3.16, 14.78], [-6.63, 6.4, 14.78], [4.11, 6.19, 14.78], [-6.78, 7.57, 16.16], [2.15, 4.41, 16.56], [0.0, 0.0, 17.94], [2.3, 3.24, 17.94], [-4.82, 9.35, 17.94], [2.15, 4.41, 19.32], [-6.78, 7.57, 19.71], [-0.12, 3.11, 21.01], [-6.65, 6.38, 21.08], [4.16, 6.08, 21.05], [-6.84, 7.53, 22.52], [1.84, 4.16, 22.72], [-8.81, 6.35, 24.14], [2.32, 3.29, 24.24], [-4.83, 9.3, 23.97], [2.5, 4.88, 25.2], [-2.19, 1.74, 7.33], [-4.43, 3.22, 8.54], [2.34, 6.6, 8.39], [-0.33, 6.24, 8.46], [2.11, 7.41, 10.01], [-2.3, 4.35, 10.18], [-0.02, 6.26, 11.63], [-2.17, 3.22, 11.62], [-0.35, 2.99, 11.62], [-2.32, 4.41, 13.0], [2.16, 7.57, 13.4], [-4.46, 3.16, 14.78], [2.3, 6.4, 14.78], [-0.36, 6.19, 14.78], [2.16, 7.57, 16.16], [-2.32, 4.41, 16.56], [0.01, 6.32, 17.94], [-2.17, 3.24, 17.94], [-0.37, 3.03, 17.94], [-2.32, 4.41, 19.32], [2.16, 7.57, 19.71], [-4.38, 3.13, 21.14], [2.34, 6.36, 21.08], [-0.32, 6.2, 21.11], [2.29, 7.52, 22.49], [-1.94, 4.32, 23.29], [0.1, 6.44, 24.04], [-1.93, 3.42, 24.92], [-0.22, 3.99, 25.62], [-2.55, 6.26, 25.72], [1.14, 2.53, 40.67], [1.65, 4.51, 40.31], [-1.8, 4.39, 40.02], [-0.04, 5.53, 39.43], [-8.01, 7.52, 38.62], [-1.22, 3.99, 37.9], [-5.15, 9.13, 37.17], [0.41, 2.78, 37.12], [2.1, 3.96, 36.41], [-1.31, 2.83, 35.67], [0.99, 2.41, 34.92], [1.54, 4.38, 34.21], [-6.29, 7.52, 34.16], [-0.14, 5.52, 33.45], [-8.01, 7.55, 32.7], [-1.24, 3.97, 31.99], [-5.13, 9.11, 31.25], [0.43, 2.76, 31.24], [2.08, 3.9, 30.46], [-1.27, 2.81, 29.85], [1.02, 2.25, 28.88], [1.61, 4.23, 28.28], [-6.35, 7.22, 27.92], [-0.06, 5.12, 27.28], [-8.31, 6.43, 27.79], [-3.33, 5.69, 40.67], [-2.81, 7.67, 40.31], [-6.26, 7.55, 40.02], [-4.5, 8.69, 39.43], [-3.55, 4.36, 38.62], [-5.68, 7.15, 37.9], [-0.69, 5.97, 37.17], [-4.05, 5.94, 37.12], [-2.36, 7.12, 36.41], [-5.77, 5.99, 35.67], [-3.47, 5.57, 34.92], [-2.92, 7.54, 34.21], [-1.83, 4.36, 34.16], [-4.61, 8.68, 33.45], [-3.55, 4.39, 32.7], [-5.71, 7.12, 31.94], [-0.73, 5.95, 31.24], [-4.1, 5.91, 31.16], [-2.41, 7.16, 30.51], [-5.83, 6.0, 29.67], [-3.49, 5.6, 28.99], [-3.08, 7.62, 28.39], [-1.71, 4.4, 28.47], [-4.8, 8.67, 27.71], [-2.98, 4.77, 26.69], [3.38, 5.69, 40.67], [-0.59, 1.35, 40.31], [0.44, 7.55, 40.02], [-2.28, 2.37, 39.43], [-5.77, 10.68, 38.62], [1.02, 7.15, 37.9], [-7.39, 5.97, 37.17], [2.65, 5.94, 37.12], [-0.14, 0.79, 36.41], [0.93, 5.99, 35.67], [3.23, 5.57, 34.92], [-0.7, 1.22, 34.21], [-4.05, 10.68, 34.16], [-2.38, 2.36, 33.45], [-5.77, 10.71, 32.7], [0.98, 7.11, 31.93], [-7.4, 5.93, 31.25], [2.61, 5.91, 31.18], [-0.14, 0.77, 30.51], [0.84, 5.9, 29.64], [3.2, 5.57, 29.05], [-1.01, 1.32, 28.32], [-4.02, 10.65, 28.1], [-2.82, 2.56, 27.87], [3.18, 4.49, 26.89], [-1.08, 8.85, 40.67], [-5.06, 4.51, 40.31], [-4.02, 10.71, 40.02], [-6.74, 5.53, 39.43], [-1.31, 7.52, 38.62], [-3.44, 10.31, 37.9], [-2.93, 2.8, 37.17], [-1.81, 9.1, 37.12], [-4.61, 3.96, 36.41], [-3.53, 9.16, 35.67], [-1.23, 8.73, 34.92], [-5.17, 4.38, 34.21], [0.41, 7.52, 34.16], [-6.85, 5.52, 33.45], [-1.31, 7.55, 32.7], [-3.45, 10.29, 31.99], [-2.94, 2.77, 31.28], [-1.77, 9.13, 31.19], [-4.58, 3.91, 30.38], [-3.47, 9.27, 29.76], [-1.17, 8.6, 28.89], [-4.61, 4.01, 28.05], [0.26, 7.21, 27.9], [-6.43, 4.98, 27.48], [-1.64, 7.11, 26.95]], "relaxed_positions_A": [[-2.18, 8.06, 7.33], [-4.42, 9.55, 8.54], [-2.13, 6.6, 8.39], [-4.8, 6.24, 8.46], [-2.36, 7.41, 10.01], [-2.29, 10.67, 10.18], [-4.49, 6.26, 11.63], [-2.16, 9.54, 11.62], [-0.34, 9.31, 11.62], [-2.31, 10.73, 13.0], [-2.31, 7.57, 13.4], [-4.45, 9.49, 14.78], [-2.17, 6.4, 14.78], [-4.83, 6.19, 14.78], [-2.31, 7.57, 16.16], [-2.31, 10.73, 16.56], [-4.45, 6.32, 17.94], [-2.16, 9.56, 17.94], [-0.36, 9.35, 17.94], [-2.31, 10.73, 19.32], [-2.31, 7.57, 19.71], [-4.47, 9.51, 21.07], [-2.15, 6.46, 21.14], [-4.81, 6.22, 21.1], [-2.3, 7.67, 22.48], [-2.24, 10.64, 22.75], [-4.54, 6.65, 24.06], [-2.07, 9.78, 24.33], [-0.3, 9.43, 24.28], [-6.56, 5.01, 25.33], [-6.65, 8.06, 7.33], [0.04, 3.22, 8.54], [-6.6, 6.6, 8.39], [4.14, 6.24, 8.46], [-6.83, 7.41, 10.01], [2.16, 4.35, 10.18], [-4.47, 12.59, 11.63], [-6.63, 9.54, 11.62], [-4.8, 9.31, 11.62], [2.15, 4.41, 13.0], [-6.78, 7.57, 13.4], [0.01, 3.16, 14.78], [-6.63, 6.4, 14.78], [4.11, 6.19, 14.78], [-6.78, 7.57, 16.16], [2.15, 4.41, 16.56], [0.0, 0.0, 17.94], [2.3, 3.24, 17.94], [-4.82, 9.35, 17.94], [2.15, 4.41, 19.32], [-6.78, 7.57, 19.71], [-0.04, 3.18, 21.08], [-6.62, 6.42, 21.1], [4.13, 6.16, 21.11], [-6.78, 7.61, 22.47], [1.78, 4.36, 22.92], [-8.77, 6.64, 24.18], [2.4, 3.68, 24.49], [-4.79, 9.77, 23.96], [2.45, 5.35, 25.3], [-2.19, 1.74, 7.33], [-4.43, 3.22, 8.54], [2.34, 6.6, 8.39], [-0.33, 6.24, 8.46], [2.11, 7.41, 10.01], [-2.3, 4.35, 10.18], [-0.02, 6.26, 11.63], [-2.17, 3.22, 11.62], [-0.35, 2.99, 11.62], [-2.32, 4.41, 13.0], [2.16, 7.57, 13.4], [-4.46, 3.16, 14.78], [2.3, 6.4, 14.78], [-0.36, 6.19, 14.78], [2.16, 7.57, 16.16], [-2.32, 4.41, 16.56], [0.01, 6.32, 17.94], [-2.17, 3.24, 17.94], [-0.37, 3.03, 17.94], [-2.32, 4.41, 19.32], [2.16, 7.57, 19.71], [-4.36, 3.19, 21.18], [2.33, 6.42, 21.12], [-0.34, 6.25, 21.12], [2.26, 7.63, 22.47], [-1.97, 4.48, 23.31], [0.06, 6.56, 24.07], [-1.95, 3.51, 24.9], [-0.26, 4.06, 25.6], [-2.58, 6.23, 25.76], [1.17, 2.49, 40.6], [1.68, 4.47, 40.24], [-1.77, 4.35, 39.96], [-0.01, 5.49, 39.36], [-7.98, 7.48, 38.56], [-1.19, 3.95, 37.84], [-5.12, 9.09, 37.1], [0.44, 2.74, 37.05], [2.13, 3.92, 36.34], [-1.28, 2.79, 35.6], [1.02, 2.37, 34.85], [1.57, 4.34, 34.14], [-6.26, 7.48, 34.09], [-0.11, 5.48, 33.39], [-7.98, 7.51, 32.64], [-1.21, 3.92, 31.93], [-5.12, 9.08, 31.17], [0.48, 2.75, 31.16], [2.1, 3.93, 30.37], [-1.26, 2.76, 29.79], [1.02, 2.28, 28.85], [1.71, 4.23, 28.18], [-6.31, 7.28, 27.95], [-0.04, 5.15, 27.27], [-8.27, 6.39, 27.88], [-3.3, 5.65, 40.6], [-2.78, 7.63, 40.24], [-6.23, 7.51, 39.96], [-4.47, 8.65, 39.36], [-3.52, 4.32, 38.56], [-5.65, 7.11, 37.84], [-0.66, 5.93, 37.1], [-4.02, 5.9, 37.05], [-2.33, 7.08, 36.34], [-5.74, 5.95, 35.6], [-3.44, 5.53, 34.85], [-2.89, 7.5, 34.14], [-1.8, 4.32, 34.09], [-4.58, 8.64, 33.39], [-3.52, 4.35, 32.64], [-5.69, 7.09, 31.87], [-0.7, 5.9, 31.19], [-4.07, 5.88, 31.13], [-2.38, 7.1, 30.46], [-5.76, 5.92, 29.61], [-3.47, 5.56, 28.95], [-3.08, 7.58, 28.33], [-1.7, 4.39, 28.41], [-4.78, 8.71, 27.63], [-3.17, 4.74, 26.66], [3.41, 5.65, 40.6], [-0.56, 1.31, 40.24], [0.47, 7.51, 39.96], [-2.25, 2.33, 39.36], [-5.74, 10.64, 38.56], [1.05, 7.11, 37.84], [-7.36, 5.93, 37.1], [2.68, 5.9, 37.05], [-0.11, 0.75, 36.34], [0.96, 5.95, 35.6], [3.26, 5.53, 34.85], [-0.67, 1.18, 34.14], [-4.02, 10.64, 34.09], [-2.35, 2.32, 33.39], [-5.74, 10.67, 32.64], [1.01, 7.07, 31.88], [-7.37, 5.88, 31.17], [2.66, 5.9, 31.14], [-0.09, 0.74, 30.45], [0.78, 5.92, 29.56], [3.09, 5.72, 28.98], [-0.98, 1.37, 28.15], [-3.79, 10.58, 27.94], [-2.82, 2.6, 27.84], [3.35, 4.55, 26.83], [-1.05, 8.81, 40.6], [-5.03, 4.47, 40.24], [-3.99, 10.67, 39.96], [-6.71, 5.49, 39.36], [-1.28, 7.48, 38.56], [-3.41, 10.27, 37.84], [-2.9, 2.76, 37.1], [-1.78, 9.06, 37.05], [-4.58, 3.92, 36.34], [-3.5, 9.12, 35.6], [-1.2, 8.69, 34.85], [-5.14, 4.34, 34.14], [0.44, 7.48, 34.09], [-6.82, 5.48, 33.39], [-1.28, 7.51, 32.64], [-3.43, 10.25, 31.92], [-2.92, 2.73, 31.22], [-1.75, 9.08, 31.13], [-4.57, 3.88, 30.33], [-3.47, 9.21, 29.71], [-1.15, 8.51, 28.89], [-4.73, 4.01, 28.06], [0.32, 7.23, 27.81], [-6.32, 5.16, 27.29], [-1.61, 7.11, 26.91]], "largest_force_eV_per_A": 0.079}, "notes_on_the_results": {"warnings": ["The joined cell has rearranged, moving an atom of O in RbIO₃ by 1.8 Å and an atom of Ni in Ni₃S₂ by 1.6 Å, and another search could end elsewhere.", "The crystals have begun to react or mix, and the values include that. These atoms have lost at least half of their shortest bonds to their own crystal, and are bonded to the other: 1 O of RbIO₃ (from I to Ni).", "Alone, the slab of Ni₃S₂ has rearranged, moving an atom of S by 2.3 Å. Its bare levels are that slab's, and the work is measured against it."]}, "run_times": ["structure search with the learned potential PET-MAD and D3 (190 atoms): 616 s on 16 vCPUs (AMD EPYC).", "r²SCAN+rVV10 potentials and edges of a bulk crystal in our DFT code (5 atoms): 5 s on 16 vCPUs (AMD EPYC).", "HSE06 band edges of a bulk crystal in our DFT code (5 atoms): 7 s on 16 vCPUs (AMD EPYC).", "r²SCAN+rVV10 relaxation of a slab in our DFT code, 7 runs (90 to 190 atoms): 100 to 1,984 s each on 16 vCPUs (AMD EPYC, Intel Xeon).", "r²SCAN+rVV10 single point of a slab in our DFT code, 3 runs (190 atoms): 195 to 253 s each on 60 vCPUs (AMD EPYC).", "r²SCAN+rVV10 single point of a slab in our DFT code, 4 runs (90 to 100 atoms): 85 to 249 s each on 16 vCPUs (Intel Xeon)."]}